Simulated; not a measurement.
{"material": "amorphous Si₈₁La₁₉ oxynitride with 16% N", "family": "silicate, aluminate and oxynitride glasses", "design": {"Al": 0, "Mg": 0, "Sr": 0, "La": 19, "Y": 0, "Sc": 0, "Ta": 0, "Ti": 0, "nitrogen": 16}, "nominal_atomic_percent": {"Si": 29.31, "La": 6.87, "O": 53.61, "N": 10.21}, "method": "One small cell of this glass, which a learned potential quenched from the melt. r²SCAN in the DFT code relaxed the atoms without spin, in a cell whose volume the potential had set, and HSE06 was run on the result. A gap lies between a cell's highest filled and lowest empty levels at Γ, so tail and defect states count. The formation energy is from the elements' crystals and O₂ and N₂ molecules, with no correction. The quench is many orders of magnitude faster than any real melt's, and the glass has no hydrogen or pores, so a deposited film may be denser or lighter. This composition may crystallise, unmix or lose nitrogen when it is really melted.", "check_against_measurements": "None of these values has been checked against measurements.", "atoms_in_the_cell": {"La": 5, "N": 9, "O": 44, "Si": 25}, "shows_crystalline_order": false, "formation_energy_ev_per_atom": -2.686, "r2scan_gap_ev": 3.589, "hse06_gap_ev": 4.722, "relaxation": {"converged": true, "steps": 6, "energy_change_ev": -0.119, "largest_force_left_ev_per_angstrom": 0.052}, "structure_from_the_learned_potential": {"cubic_cell_side_angstrom": 10.553, "positions_angstrom": {"La": [[9.674, 6.398, 4.857], [6.312, 7.493, 7.092], [4.889, 0.686, 1.285], [5.591, 2.397, 8.13], [1.424, 9.068, 2.218]], "N": [[6.794, 2.853, 5.129], [10.007, 3.062, 8.156], [5.495, 8.221, 1.31], [7.547, 4.207, 1.269], [9.887, 2.799, 0.412], [2.023, 4.345, 0.21], [7.4, 1.4, 0.701], [9.447, 0.386, 9.425], [8.95, 5.509, 9.602]], "O": [[6.688, 0.561, 8.822], [1.25, 9.702, 8.731], [9.55, 5.706, 7.316], [1.537, 3.786, 6.435], [2.166, 2.017, 4.315], [7.195, 0.079, 4.789], [2.729, 10.351, 5.646], [7.348, 3.899, 8.048], [8.406, 4.864, 4.097], [6.218, 5.609, 5.87], [5.084, 0.961, 6.105], [5.799, 7.181, 9.29], [0.668, 1.287, 6.3], [4.815, 3.41, 1.336], [5.648, 4.621, 3.457], [7.989, 6.94, 1.196], [2.786, 5.94, 5.609], [0.072, 8.968, 0.45], [3.105, 5.008, 8.169], [7.629, 9.313, 10.543], [3.458, 0.505, 8.066], [2.77, 2.291, 1.786], [3.663, 9.512, 2.704], [7.782, 9.095, 2.631], [8.587, 2.428, 3.005], [10.103, 5.352, 1.34], [1.339, 1.617, 9.407], [1.2, 6.808, 3.683], [5.414, 5.732, 0.987], [4.335, 3.864, 6.014], [5.282, 1.278, 3.402], [0.682, 3.461, 2.585], [5.75, 8.464, 4.063], [0.757, 10.338, 3.947], [3.386, 6.701, 10.273], [8.111, 8.143, 5.157], [3.768, 6.949, 3.227], [9.68, 8.142, 8.651], [1.014, 6.332, 9.092], [2.799, 4.509, 3.45], [9.637, 3.156, 5.459], [4.667, 8.958, 6.843], [3.95, 2.435, 9.844], [2.96, 10.404, 0.117]], "Si": [[5.762, 4.3, 5.075], [1.519, 0.683, 5.026], [8.842, 4.368, 8.293], [9.997, 6.553, 8.743], [7.259, 9.122, 4.177], [8.373, 3.271, 4.397], [7.25, 8.385, 1.245], [2.136, 3.054, 3.111], [8.576, 5.5, 0.723], [6.074, 1.292, 4.776], [2.389, 5.6, 9.563], [3.973, 10.369, 6.649], [0.432, 3.993, 1.058], [8.341, 2.618, 1.363], [4.989, 6.985, 0.091], [4.662, 8.268, 2.852], [5.925, 4.491, 1.848], [7.786, 0.329, 10.004], [0.202, 2.811, 6.605], [10.364, 9.439, 9.485], [2.618, 6.057, 3.967], [2.317, 0.286, 9.262], [3.354, 3.234, 0.539], [2.941, 4.62, 6.569], [10.278, 1.925, 9.493]]}}, "structure_relaxed_by_dft": {"cubic_cell_side_angstrom": 10.553, "positions_angstrom": {"La": [[9.653, 6.391, 4.873], [6.309, 7.533, 7.133], [4.884, 0.652, 1.291], [5.634, 2.371, 8.167], [1.456, 9.075, 2.152]], "N": [[6.817, 2.868, 5.124], [10.01, 3.037, 8.145], [5.494, 8.211, 1.325], [7.552, 4.211, 1.296], [9.891, 2.816, 0.4], [2.044, 4.343, 0.201], [7.392, 1.416, 0.697], [9.443, 0.379, 9.452], [8.927, 5.5, 9.598]], "O": [[6.693, 0.526, 8.829], [1.223, 9.675, 8.712], [9.563, 5.686, 7.32], [1.557, 3.78, 6.459], [2.163, 2.04, 4.314], [7.182, 0.073, 4.804], [2.735, 10.353, 5.604], [7.366, 3.865, 8.073], [8.404, 4.871, 4.046], [6.248, 5.63, 5.885], [5.077, 0.989, 6.115], [5.793, 7.155, 9.306], [0.662, 1.281, 6.262], [4.829, 3.398, 1.35], [5.654, 4.638, 3.474], [8.008, 6.948, 1.188], [2.769, 5.961, 5.618], [0.044, 8.925, 0.43], [3.123, 5.044, 8.166], [7.596, 9.315, 10.547], [3.433, 0.468, 8.064], [2.752, 2.296, 1.782], [3.684, 9.524, 2.698], [7.771, 9.106, 2.631], [8.602, 2.423, 3.009], [10.113, 5.369, 1.315], [1.334, 1.584, 9.417], [1.17, 6.761, 3.674], [5.398, 5.72, 0.988], [4.338, 3.894, 6.001], [5.285, 1.287, 3.414], [0.693, 3.514, 2.577], [5.745, 8.478, 4.081], [0.758, 10.361, 3.893], [3.371, 6.721, 10.288], [8.115, 8.153, 5.154], [3.738, 6.968, 3.24], [9.66, 8.123, 8.632], [1.005, 6.321, 9.098], [2.82, 4.511, 3.476], [9.67, 3.218, 5.441], [4.682, 8.984, 6.811], [3.96, 2.402, 9.868], [2.909, 10.349, 0.118]], "Si": [[5.778, 4.324, 5.093], [1.522, 0.681, 4.986], [8.849, 4.349, 8.294], [9.987, 6.538, 8.748], [7.258, 9.122, 4.183], [8.392, 3.289, 4.378], [7.25, 8.382, 1.255], [2.143, 3.072, 3.112], [8.569, 5.495, 0.726], [6.074, 1.298, 4.783], [2.391, 5.612, 9.563], [3.966, 10.384, 6.637], [0.444, 4.014, 1.044], [8.344, 2.612, 1.363], [4.982, 6.992, 0.105], [4.662, 8.269, 2.883], [5.921, 4.49, 1.862], [7.784, 0.33, 10.02], [0.214, 2.806, 6.591], [10.35, 9.423, 9.477], [2.597, 6.062, 3.975], [2.293, 0.245, 9.256], [3.37, 3.221, 0.549], [2.948, 4.637, 6.564], [10.286, 1.911, 9.491]]}}, "run_times": ["a learned potential's quench at 7 K/ps in LAMMPS, 4 melts to a run, 4 runs (398 to 401 atoms): 2,347 to 4,456 s each on 4 vCPUs (AMD EPYC).", "a learned potential's quench of 6 small cells in LAMMPS (80 atoms): 271 s on 4 vCPUs (AMD EPYC).", "r²SCAN relaxation, 6 runs (80 to 83 atoms): 36 to 140 s each on 16 vCPUs (Intel Xeon).", "r²SCAN single point, 6 runs (80 to 83 atoms): 7 to 24 s each on 16 vCPUs (Intel Xeon).", "HSE06 single point, 6 runs (80 to 83 atoms): 11 to 31 s each on 16 vCPUs (AMD EPYC, Intel Xeon)."]}